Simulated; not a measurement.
{"material": "F-43m InSb(110) on P4/nmm Bi₂OS₂(001)", "family": "junctions of semiconductors and insulators", "design": {"substrate": "Bi2OS2", "film": "InSb", "fit": 1}, "method": "One abrupt interface between two stoichiometric slabs in vacuum, at 0 K, with the film strained to the substrate. Indices are on the axes of each space group's standard setting. Each crystal was relaxed beforehand in r²SCAN+rVV10 in VASP. The learned potential PET-MAD ranked its faces and endings, and with D3 chose the arrangement, and but for magnetic metals and some other magnets set the film's thinning and inner displacements and each slab's far face, which DFT holds as they are. r²SCAN+rVV10 in our DFT code (PAW, 480 eV, dipole correction) relaxed up to 6 Å on each side of the interface, and the same atoms of each slab alone, for up to three pairs of endings. The values are those of the pair with the highest work of separation less the cost of its two cuts, which is the potential's less what the bare slabs gain in DFT. Band edges are those of the unstrained bulk crystals in HSE06, plus any spin–orbit shift, lined up by the atoms' potentials in each slab's middle, and followed to the interface along any field there. The spin–orbit shifts of Bi₂OS₂ and InSb are HSE06's own, on that build. They're how far the whole zone's edges move, against the mean potential, when the coupling is turned on.", "check_against_measurements": {"summary": "The valence offsets were compared with published measurements on 103 pairs, whatever face was measured, and the conduction offsets on 40, many of them derived from measured gaps. They were 0.91 and 0.93 eV off (root mean square). Half of the valence offsets were within 0.38 eV, but 19 missed by over 1 eV, and the worst by 3.9 eV. Sorted afterwards, those with a face that is said to be made neutral by a partly filled plane, or with a warning of a field, did no better than predicting no change, and those with a gap of over 6 eV were about 1.2 eV off. The work and the dipole are unchecked. About a fifth of the library was added after this comparison: most of its magnets, ordered alloys and semimetals, every crystal of over 24 atoms, and those with Pr, Nd or a noble gas.", "properties": {"valence offset": {"bar": "missed, with a mean error in a change of 0.92 eV, against a bar of 0.35 and 1.76 for predicting no change", "least_change_taken_as_resolved": "0.95 eV"}, "conduction offset": {"bar": "missed, with a mean error in a change of 0.70 eV, against a bar of 0.35 and 1.42 for predicting no change", "least_change_taken_as_resolved": "0.95 eV"}}}, "known_limit": "Our DFT code often warns that a k-mesh, which is shifted off Γ, lacks the crystal's symmetry. For 107 bulk crystals with that warning, the HSE06 gaps were within 0.1 eV of VASP's. Its effect on the slabs is untested.", "warnings": ["Nothing tests how far the two crystals would react in time, or whether this interface could be grown. Other faces, endings or oxygen contents can give very different values."], "caution": "Some of these results are doubtful; see the notes after them.", "substrate": {"formula": "Bi2OS2", "space_group": "P4/nmm", "lattice_lengths_A": [3.951, 3.951, 13.92], "face": "(001)", "cells_in_the_ending": 1, "outer_planes_before_relaxing": "S, Bi at 0.4 Å, S at 2.9 Å", "on_the_relaxed_bare_face": "each element's outermost atom lies at a depth of 0.0 Å for S, 0.3 Å for Bi and 5.4 Å for O", "hse06_gap_eV": 0.66, "r2scan_rvv10_gap_without_spin_orbit_coupling_eV": 1.16, "spin_orbit_coupling_included": true, "bare_ionisation_energy_eV": 5.43, "bare_electron_affinity_eV": 4.77}, "film": {"formula": "InSb", "space_group": "F-43m", "lattice_lengths_A": [6.528, 6.528, 6.528], "face": "(110)", "cells_in_the_ending": 1, "outer_planes_before_relaxing": "InSb, InSb at 2.3 Å", "on_the_relaxed_bare_face": "each element's outermost atom lies at a depth of 0.0 Å for Sb and 0.8 Å for In", "note": "The lattice lengths are the unstrained crystal's, and the bare levels the strained film's.", "hse06_gap_eV": 0.06, "r2scan_rvv10_gap_without_spin_orbit_coupling_eV": 0.09, "spin_orbit_coupling_included": true, "bare_ionisation_energy_eV": 4.61, "bare_electron_affinity_eV": 4.55}, "fit": "3 cells of InSb(110) on 6 of Bi₂OS₂(001), with [1-1-2] along [100], in 93.7 Å² and 180 atoms; the film is strained by +4.8% and −1.2% in the plane and −1.0% along its normal", "values": {"valence_offset_eV": 0.72, "conduction_offset_eV": 0.12, "work_of_separation_J_per_m2": 0.28, "shortest_distance_across_A": 3.48, "interface_dipole_eV": -0.1, "alignment": "a broken gap (type III), with the lower conduction edge in Bi₂OS₂ and the higher valence edge in InSb"}, "standard_errors": {}, "definitions": {"valence_offset_eV": "The film's valence edge less the substrate's.", "conduction_offset_eV": "The film's conduction edge less the substrate's.", "work_of_separation_J_per_m2": "The energy to part the interface into two relaxed slabs, with the film still strained.", "shortest_distance_across_A": "The shortest distance between an atom of the substrate and one of the film.", "interface_dipole_eV": "How far joining raises the film's levels against the substrate's, from where a common vacuum level puts them."}, "search": ["the learned potential PET-MAD, with D3's dispersion, relaxed 32 placings, and has a work of separation of 0.24 J/m² for this one", "Bi₂OS₂ ends, before relaxing and in one cell of its face, in S, Bi at 0.4 Å, S at 2.9 Å", "InSb ends, before relaxing and in one cell of its face, in InSb, InSb at 2.3 Å"], "other_endings": [], "bonding": "shortest distance across 3.48 Å (Sb–Bi, the film's atom first); contacts within 1.17 times their covalent radii and 0.7 Å of both atoms' shortest: none", "structure": {"cell_A": [[7.902, 0.0, 0.0], [0.0, 11.852, 0.0], [0.0, 0.0, 64.0]], "symbols": "S Bi S Bi O O Bi S Bi S S Bi S Bi O O Bi S Bi S S Bi S Bi O O Bi S Bi S S Bi S Bi O O Bi S Bi S S Bi S Bi O O Bi S Bi S S Bi S Bi O O Bi S Bi S S Bi S Bi O O Bi S Bi S S Bi S Bi O O Bi S Bi S S Bi S Bi O O Bi S Bi S S Bi S Bi O O Bi S Bi S S Bi S Bi O O Bi S Bi S S Bi S Bi O O Bi S Bi S In Sb In Sb In Sb In Sb In Sb In Sb In Sb In Sb In Sb In Sb In Sb In Sb In Sb In Sb In Sb In Sb In Sb In Sb In Sb In Sb In Sb In Sb In Sb In Sb In Sb In Sb In Sb In Sb In Sb In Sb", "substrate_atoms": 120, "positions_from_the_learned_potential_A": [[0.0, 1.98, 7.58], [1.97, 0.0, 7.93], [1.98, 0.0, 10.41], [0.0, 1.98, 11.75], [0.0, 0.0, 13.0], [1.98, 1.98, 13.0], [1.98, 0.0, 14.26], [0.0, 1.98, 15.61], [0.0, 1.98, 18.11], [1.98, 0.0, 18.47], [0.0, 1.98, 21.45], [1.98, 0.0, 21.81], [1.98, 0.0, 24.31], [0.0, 1.98, 25.67], [0.0, 0.0, 26.92], [1.98, 1.98, 26.92], [1.98, 0.0, 28.18], [0.01, 1.98, 29.54], [7.89, 1.98, 32.03], [2.04, 0.07, 32.48], [0.0, 5.93, 7.58], [1.97, 3.95, 7.93], [1.98, 3.95, 10.41], [0.0, 5.93, 11.75], [0.0, 3.95, 13.0], [1.98, 5.93, 13.0], [1.98, 3.95, 14.26], [0.0, 5.93, 15.61], [0.0, 5.93, 18.11], [1.98, 3.95, 18.47], [0.0, 5.93, 21.45], [1.98, 3.95, 21.81], [1.98, 3.95, 24.31], [0.0, 5.93, 25.67], [0.0, 3.95, 26.92], [1.98, 5.93, 26.92], [1.98, 3.95, 28.18], [7.89, 5.92, 29.47], [7.9, 5.94, 31.99], [2.05, 3.95, 32.38], [0.0, 9.88, 7.58], [1.97, 7.9, 7.93], [1.98, 7.9, 10.41], [0.0, 9.88, 11.75], [0.0, 7.9, 13.0], [1.98, 9.88, 13.0], [1.98, 7.9, 14.26], [0.0, 9.88, 15.61], [0.0, 9.88, 18.11], [1.98, 7.9, 18.47], [0.0, 9.88, 21.45], [1.98, 7.9, 21.81], [1.98, 7.9, 24.31], [0.0, 9.88, 25.67], [0.0, 7.9, 26.92], [1.98, 9.88, 26.92], [1.98, 7.9, 28.18], [0.01, 9.87, 29.5], [7.88, 9.89, 31.99], [2.02, 7.89, 32.24], [3.95, 1.98, 7.58], [5.92, 0.0, 7.93], [5.93, 0.0, 10.41], [3.95, 1.98, 11.75], [3.95, 0.0, 13.0], [5.93, 1.98, 13.0], [5.93, 0.0, 14.26], [3.95, 1.98, 15.61], [3.95, 1.98, 18.11], [5.93, 0.0, 18.47], [3.95, 1.98, 21.45], [5.93, 0.0, 21.81], [5.93, 0.0, 24.31], [3.95, 1.98, 25.67], [3.95, 0.0, 26.92], [5.93, 1.98, 26.92], [5.93, 0.0, 28.18], [3.94, 1.97, 29.49], [3.94, 2.0, 31.99], [5.99, 11.82, 32.26], [3.95, 5.93, 7.58], [5.92, 3.95, 7.93], [5.93, 3.95, 10.41], [3.95, 5.93, 11.75], [3.95, 3.95, 13.0], [5.93, 5.93, 13.0], [5.93, 3.95, 14.26], [3.95, 5.93, 15.61], [3.95, 5.93, 18.11], [5.93, 3.95, 18.47], [3.95, 5.93, 21.45], [5.93, 3.95, 21.81], [5.93, 3.95, 24.31], [3.95, 5.93, 25.67], [3.95, 3.95, 26.92], [5.93, 5.93, 26.92], [5.93, 3.95, 28.18], [3.96, 5.92, 29.51], [3.93, 5.94, 31.99], [5.98, 4.0, 32.35], [3.95, 9.88, 7.58], [5.92, 7.9, 7.93], [5.93, 7.9, 10.41], [3.95, 9.88, 11.75], [3.95, 7.9, 13.0], [5.93, 9.88, 13.0], [5.93, 7.9, 14.26], [3.95, 9.88, 15.61], [3.95, 9.88, 18.11], [5.93, 7.9, 18.47], [3.95, 9.88, 21.45], [5.93, 7.9, 21.81], [5.93, 7.9, 24.31], [3.95, 9.88, 25.67], [3.95, 7.9, 26.92], [5.93, 9.88, 26.92], [5.93, 7.9, 28.18], [3.94, 9.89, 29.5], [3.95, 9.87, 32.02], [6.0, 7.94, 32.46], [6.97, 0.57, 55.61], [6.76, 9.71, 56.42], [2.61, 0.89, 53.95], [5.25, 1.94, 53.88], [6.6, 0.86, 51.62], [6.6, 9.81, 51.62], [2.65, 0.86, 49.34], [5.28, 1.91, 49.34], [6.6, 0.86, 47.05], [6.6, 9.81, 47.05], [2.65, 0.86, 44.77], [5.28, 1.91, 44.77], [6.6, 0.86, 42.48], [6.6, 9.81, 42.48], [2.65, 0.86, 40.2], [5.28, 1.91, 40.2], [6.54, 0.91, 37.85], [6.55, 9.86, 37.96], [2.97, 0.59, 36.14], [5.41, 1.85, 35.42], [1.71, 4.53, 55.61], [1.49, 1.81, 56.42], [5.25, 4.84, 53.95], [7.88, 5.89, 53.88], [1.33, 4.81, 51.62], [1.33, 1.91, 51.62], [5.28, 4.81, 49.34], [0.01, 5.86, 49.34], [1.33, 4.81, 47.05], [1.33, 1.91, 47.05], [5.28, 4.81, 44.77], [0.01, 5.86, 44.77], [1.33, 4.81, 42.48], [1.33, 1.91, 42.48], [5.28, 4.81, 40.2], [0.01, 5.86, 40.2], [1.31, 4.83, 37.88], [1.28, 1.93, 37.93], [5.62, 4.55, 36.19], [0.15, 5.79, 35.48], [4.34, 8.48, 55.61], [4.12, 5.76, 56.42], [7.88, 8.79, 53.95], [2.61, 9.84, 53.88], [3.96, 8.76, 51.62], [3.97, 5.86, 51.62], [0.01, 8.76, 49.34], [2.65, 9.81, 49.34], [3.96, 8.76, 47.05], [3.97, 5.86, 47.05], [0.01, 8.76, 44.77], [2.65, 9.81, 44.77], [3.96, 8.76, 42.48], [3.97, 5.86, 42.48], [0.01, 8.76, 40.2], [2.65, 9.81, 40.2], [3.92, 8.8, 37.86], [3.92, 5.91, 37.96], [0.34, 8.5, 36.19], [2.78, 9.71, 35.44]], "relaxed_positions_A": [[0.0, 1.98, 7.58], [1.97, 0.0, 7.93], [1.98, 0.0, 10.41], [0.0, 1.98, 11.75], [0.0, 0.0, 13.0], [1.98, 1.98, 13.0], [1.98, 0.0, 14.26], [0.0, 1.98, 15.61], [0.0, 1.98, 18.11], [1.98, 0.0, 18.47], [0.0, 1.98, 21.45], [1.98, 0.0, 21.81], [1.98, 0.0, 24.31], [0.0, 1.98, 25.67], [0.0, 0.0, 26.92], [1.98, 1.98, 26.92], [1.98, 0.0, 28.18], [0.01, 1.98, 29.55], [7.88, 1.98, 32.04], [2.04, 0.09, 32.51], [0.0, 5.93, 7.58], [1.97, 3.95, 7.93], [1.98, 3.95, 10.41], [0.0, 5.93, 11.75], [0.0, 3.95, 13.0], [1.98, 5.93, 13.0], [1.98, 3.95, 14.26], [0.0, 5.93, 15.61], [0.0, 5.93, 18.11], [1.98, 3.95, 18.47], [0.0, 5.93, 21.45], [1.98, 3.95, 21.81], [1.98, 3.95, 24.31], [0.0, 5.93, 25.67], [0.0, 3.95, 26.92], [1.98, 5.93, 26.92], [1.98, 3.95, 28.18], [7.89, 5.92, 29.48], [7.9, 5.93, 31.99], [2.05, 3.95, 32.38], [0.0, 9.88, 7.58], [1.97, 7.9, 7.93], [1.98, 7.9, 10.41], [0.0, 9.88, 11.75], [0.0, 7.9, 13.0], [1.98, 9.88, 13.0], [1.98, 7.9, 14.26], [0.0, 9.88, 15.61], [0.0, 9.88, 18.11], [1.98, 7.9, 18.47], [0.0, 9.88, 21.45], [1.98, 7.9, 21.81], [1.98, 7.9, 24.31], [0.0, 9.88, 25.67], [0.0, 7.9, 26.92], [1.98, 9.88, 26.92], [1.98, 7.9, 28.18], [0.01, 9.88, 29.52], [7.88, 9.88, 32.0], [2.02, 7.89, 32.22], [3.95, 1.98, 7.58], [5.92, 0.0, 7.93], [5.93, 0.0, 10.41], [3.95, 1.98, 11.75], [3.95, 0.0, 13.0], [5.93, 1.98, 13.0], [5.93, 0.0, 14.26], [3.95, 1.98, 15.61], [3.95, 1.98, 18.11], [5.93, 0.0, 18.47], [3.95, 1.98, 21.45], [5.93, 0.0, 21.81], [5.93, 0.0, 24.31], [3.95, 1.98, 25.67], [3.95, 0.0, 26.92], [5.93, 1.98, 26.92], [5.93, 0.0, 28.18], [3.94, 1.97, 29.51], [3.94, 2.0, 32.0], [5.98, 11.81, 32.25], [3.95, 5.93, 7.58], [5.92, 3.95, 7.93], [5.93, 3.95, 10.41], [3.95, 5.93, 11.75], [3.95, 3.95, 13.0], [5.93, 5.93, 13.0], [5.93, 3.95, 14.26], [3.95, 5.93, 15.61], [3.95, 5.93, 18.11], [5.93, 3.95, 18.47], [3.95, 5.93, 21.45], [5.93, 3.95, 21.81], [5.93, 3.95, 24.31], [3.95, 5.93, 25.67], [3.95, 3.95, 26.92], [5.93, 5.93, 26.92], [5.93, 3.95, 28.18], [3.96, 5.92, 29.52], [3.93, 5.94, 32.0], [5.97, 4.01, 32.35], [3.95, 9.88, 7.58], [5.92, 7.9, 7.93], [5.93, 7.9, 10.41], [3.95, 9.88, 11.75], [3.95, 7.9, 13.0], [5.93, 9.88, 13.0], [5.93, 7.9, 14.26], [3.95, 9.88, 15.61], [3.95, 9.88, 18.11], [5.93, 7.9, 18.47], [3.95, 9.88, 21.45], [5.93, 7.9, 21.81], [5.93, 7.9, 24.31], [3.95, 9.88, 25.67], [3.95, 7.9, 26.92], [5.93, 9.88, 26.92], [5.93, 7.9, 28.18], [3.94, 9.88, 29.52], [3.95, 9.87, 32.03], [5.99, 7.95, 32.46], [6.96, 0.57, 55.61], [6.74, 9.71, 56.42], [2.59, 0.89, 53.95], [5.23, 1.94, 53.88], [6.58, 0.86, 51.62], [6.58, 9.81, 51.62], [2.63, 0.86, 49.33], [5.26, 1.91, 49.33], [6.58, 0.86, 47.05], [6.58, 9.81, 47.05], [2.63, 0.86, 44.77], [5.26, 1.91, 44.77], [6.58, 0.86, 42.48], [6.58, 9.81, 42.48], [2.63, 0.86, 40.2], [5.26, 1.91, 40.2], [6.53, 0.9, 37.86], [6.54, 9.86, 37.95], [2.97, 0.6, 36.08], [5.44, 1.83, 35.41], [1.69, 4.52, 55.61], [1.47, 1.81, 56.42], [5.23, 4.84, 53.95], [7.86, 5.89, 53.88], [1.31, 4.81, 51.62], [1.31, 1.91, 51.62], [5.26, 4.81, 49.33], [-0.0, 5.86, 49.33], [1.31, 4.81, 47.05], [1.31, 1.91, 47.05], [5.26, 4.81, 44.77], [-0.0, 5.86, 44.77], [1.31, 4.81, 42.48], [1.31, 1.91, 42.48], [5.26, 4.81, 40.2], [-0.0, 5.86, 40.2], [1.29, 4.82, 37.88], [1.28, 1.93, 37.91], [5.62, 4.56, 36.15], [0.16, 5.78, 35.46], [4.32, 8.48, 55.61], [4.11, 5.76, 56.42], [7.86, 8.79, 53.95], [2.59, 9.84, 53.88], [3.95, 8.76, 51.62], [3.95, 5.86, 51.62], [-0.0, 8.76, 49.33], [2.63, 9.81, 49.33], [3.95, 8.76, 47.05], [3.95, 5.86, 47.05], [-0.0, 8.76, 44.77], [2.63, 9.81, 44.77], [3.95, 8.76, 42.48], [3.95, 5.86, 42.48], [-0.0, 8.76, 40.2], [2.63, 9.81, 40.2], [3.9, 8.78, 37.87], [3.92, 5.9, 37.94], [0.33, 8.52, 36.16], [2.8, 9.7, 35.43]], "largest_force_eV_per_A": 0.026}, "notes_on_the_results": {"warnings": ["Spin–orbit coupling may close or invert InSb's gap, so its edges may be out by a few tenths of an eV.", "The gap is broken only by edges that were corrected afterwards, with no charge allowed to follow.", "The comparison with measurements had no search of the whole zone, and took every spin–orbit shift from r²SCAN, so it doesn't test how the edges of Bi₂OS₂ and InSb are found here."]}, "run_times": ["structure search with the learned potential PET-MAD and D3 (180 atoms): 286 s on 16 vCPUs (AMD EPYC).", "r²SCAN+rVV10 potentials and edges of a bulk crystal in our DFT code, 2 runs (2 to 10 atoms): 5 s each on 16 vCPUs (AMD EPYC).", "HSE06 band edges of a bulk crystal in our DFT code, 2 runs (2 to 10 atoms): 6 to 9 s each on 16 vCPUs (AMD EPYC).", "r²SCAN+rVV10 relaxation of a slab in our DFT code, 3 runs (60 to 180 atoms): 50 to 394 s each on 16 vCPUs (AMD EPYC, Intel Xeon).", "r²SCAN+rVV10 single point of a slab in our DFT code, 3 runs (60 to 180 atoms): 85 to 378 s each on 16 vCPUs (AMD EPYC, Intel Xeon).", "HSE06 band edges of Bi₂OS₂, at listed points and over the zone, in our DFT code (10 atoms): 23 s on 16 vCPUs (Intel Xeon).", "HSE06 band edges of Bi₂OS₂ over the zone, without and with spin–orbit coupling, each started from r²SCAN, in our DFT code (10 atoms): 63 s on 16 vCPUs (Intel Xeon).", "HSE06 band edges of InSb, at listed points and over the zone, in our DFT code (2 atoms): 8 s on 16 vCPUs (AMD EPYC).", "HSE06 band edges of InSb over the zone, without and with spin–orbit coupling, each started from r²SCAN, in our DFT code (2 atoms): 74 s on 16 vCPUs (Intel Xeon)."]}